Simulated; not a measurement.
{"series": "The cleavage of fcc Cu, with He between sites, 1 in 4 cells", "what_changes": "the plane", "about": "These values are gathered from the members' own records, and the series may have further members that aren't given here. A pair of members is compared in the methods that have both. The methods disagree on it if two put it in opposite orders, each by more than any stated margin, and it's otherwise too close to tell if one is within that margin. Signs are counted likewise. A percentage is null where the mean size is within the margin. Agreement between methods doesn't show that they're right.", "quantities": [{"quantity": "the change in the relaxed work of separation, in eV for each guest", "methods_and_checks": ["The work of separation is the energy to part the crystal at a cut, per unit area, and so is the sum of the two new faces' energies. The rigid one moves the two sides apart with no atom relaxed, and the traction is its slope with the opening. The relaxed work's change for each guest is the guest's energy on the new face less that in the crystal, which is the segregation energy in Rice and Wang's theory of embrittlement. A negative one weakens the crystal. The number of guests is fixed, as in a fast fracture, and every cell is neutral. r²SCAN relaxed a member in VASP 6.6.1 (a patched build), and any other functional is a single point on its structures, strained to its own lattice but for HSE06 and r²SCAN+rVV10. Values of this sort haven't been checked against measurements."], "members": [{"member": "(1 1 1)", "note": "The parted crystal is nearly as low as the guests' form in the crystal, or lower. So that form is probably only metastable, and a crack with the guests on its faces, which wasn't searched, may lie lower. The guest has left the face and is nearly free. The forces there are under the relaxation's tolerance, so its height means little.", "r2SCAN": -4.17, "PBEsol": -4.16, "RPBE": -3.96, "r2SCAN+rVV10": -4.24}, {"member": "(1 0 0)", "note": "The guest has left the face and is nearly free. The forces there are under the relaxation's tolerance, so its height means little.", "r2SCAN": -4.23, "PBEsol": -4.23, "RPBE": -4.08, "r2SCAN+rVV10": -4.29}], "agreement": {"margin": 0.03, "all methods": {"on_each_member's_sign": {"agree": 2, "disagree": 0}, "on_each_pair's_order": {"agree": 1, "disagree": 0}}, "PBEsol against r2SCAN": {"on_each_member's_sign": {"agree": 2, "disagree": 0}, "on_each_pair's_order": {"agree": 1, "disagree": 0}, "mean_difference": 0.005, "mean_absolute_difference_as_percent_of_the_mean_size": 0.1, "mean_absolute_difference_in_changes_between_members_as_percent_of_their_mean_size": 16.7}, "RPBE against r2SCAN": {"on_each_member's_sign": {"agree": 2, "disagree": 0}, "on_each_pair's_order": {"agree": 1, "disagree": 0}, "mean_difference": 0.18, "mean_absolute_difference_as_percent_of_the_mean_size": 4.3, "mean_absolute_difference_in_changes_between_members_as_percent_of_their_mean_size": 100.0}, "r2SCAN+rVV10 against r2SCAN": {"on_each_member's_sign": {"agree": 2, "disagree": 0}, "on_each_pair's_order": {"agree": 1, "disagree": 0}, "mean_difference": -0.065, "mean_absolute_difference_as_percent_of_the_mean_size": 1.5, "mean_absolute_difference_in_changes_between_members_as_percent_of_their_mean_size": 16.7}}}, {"quantity": "the change in the peak of the rigid traction, in per cent", "methods_and_checks": ["The work of separation is the energy to part the crystal at a cut, per unit area, and so is the sum of the two new faces' energies. The rigid one moves the two sides apart with no atom relaxed, and the traction is its slope with the opening. The relaxed work's change for each guest is the guest's energy on the new face less that in the crystal, which is the segregation energy in Rice and Wang's theory of embrittlement. A negative one weakens the crystal. The number of guests is fixed, as in a fast fracture, and every cell is neutral. r²SCAN relaxed a member in VASP 6.6.1 (a patched build), and any other functional is a single point on its structures, strained to its own lattice but for HSE06 and r²SCAN+rVV10. Values of this sort haven't been checked against measurements."], "members": [{"member": "(1 1 1)", "note": "The parted crystal is nearly as low as the guests' form in the crystal, or lower. So that form is probably only metastable, and a crack with the guests on its faces, which wasn't searched, may lie lower. The guest has left the face and is nearly free. The forces there are under the relaxation's tolerance, so its height means little.", "r2SCAN": -61.9, "PBEsol": -58.6, "RPBE": -70.0, "r2SCAN+rVV10": -57.9}, {"member": "(1 0 0)", "note": "The guest has left the face and is nearly free. The forces there are under the relaxation's tolerance, so its height means little.", "r2SCAN": -45.7, "PBEsol": -43.3, "RPBE": -52.5, "r2SCAN+rVV10": -42.9}], "agreement": {"margin": 1.0, "all methods": {"on_each_member's_sign": {"agree": 2, "disagree": 0}, "on_each_pair's_order": {"agree": 1, "disagree": 0}}, "PBEsol against r2SCAN": {"on_each_member's_sign": {"agree": 2, "disagree": 0}, "on_each_pair's_order": {"agree": 1, "disagree": 0}, "mean_difference": 2.85, "mean_absolute_difference_as_percent_of_the_mean_size": 5.3, "mean_absolute_difference_in_changes_between_members_as_percent_of_their_mean_size": 5.6}, "RPBE against r2SCAN": {"on_each_member's_sign": {"agree": 2, "disagree": 0}, "on_each_pair's_order": {"agree": 1, "disagree": 0}, "mean_difference": -7.45, "mean_absolute_difference_as_percent_of_the_mean_size": 13.8, "mean_absolute_difference_in_changes_between_members_as_percent_of_their_mean_size": 8.0}, "r2SCAN+rVV10 against r2SCAN": {"on_each_member's_sign": {"agree": 2, "disagree": 0}, "on_each_pair's_order": {"agree": 1, "disagree": 0}, "mean_difference": 3.4, "mean_absolute_difference_as_percent_of_the_mean_size": 6.3, "mean_absolute_difference_in_changes_between_members_as_percent_of_their_mean_size": 7.4}}}]}